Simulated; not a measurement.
{"material": "P6₃/mmc RhTe(10-10) on Cmcm Sr₂Ta₂O₇(010)", "family": "metals on semiconductors and insulators", "design": {"substrate": "Sr2Ta2O7", "film": "RhTe", "fit": 1}, "method": "One abrupt interface between two stoichiometric slabs in vacuum, at 0 K, with the film strained to the substrate. Indices are on the axes of each space group's standard setting. Each crystal was relaxed beforehand in r²SCAN+rVV10 in VASP. The learned potential PET-MAD ranked its faces and endings, and with D3 chose the arrangement, and but for magnetic metals and some other magnets set the film's thinning and inner displacements and each slab's far face, which DFT holds as they are. r²SCAN+rVV10 in our DFT code (PAW, 480 eV, dipole correction) relaxed up to 6 Å on each side of the interface, and the same atoms of each slab alone, for up to three pairs of endings. The values are those of the pair with the highest work of separation less the cost of its two cuts, which is the potential's less what the bare slabs gain in DFT. Band edges are those of the unstrained bulk crystals in HSE06, plus any spin–orbit shift from r²SCAN in VASP, lined up by the atoms' potentials in each slab's middle, and followed to the interface along any field there.", "check_against_measurements": {"summary": "The barriers were compared with published measurements on 249 pairs, whatever face was measured and with a pair's two barriers related by its measured gap, and were 0.45 eV off for electrons and 0.53 for holes (root mean square), with the largest misses on wide gaps. Their differences between two substrates under one metal beat predicting none, though for electrons only narrowly without the gaps of over 5 eV, but those between two metals on one substrate didn't: they were 0.44 eV off against 0.38, though 70% of those measured at 0.2 eV or more had the right sign. The works were compared with those of 62 pairs, mostly from liquid drops on ceramics or glass and then raised by 28% (the median by which the solid metals' calculated surface energies exceed their liquids' measured surface tensions), and were 0.76 J/m² too high on average, most of all on nitrides, SiC and diamond, and their differences were worse than predicting none (1.04 against 0.54 J/m²). The dipole is unchecked. Where two metals' barriers were calculated to differ by 0.65 eV or more, the measured difference was typically a third of that, so a ranking of metals is the calculation's, and may not hold in real contacts. The 25 electron barriers that were calculated at 0.6 eV or less, with 1.5 eV or more for holes, were 0.5 eV too low on average. About a fifth of the library was added after this comparison: most of its magnets, ordered alloys and semimetals, every crystal of over 24 atoms, and those with Pr, Nd or a noble gas. Eleven electron barriers with those metals, seven of them Cr's, were then 0.77 eV off, or 0.43 without Cr on BN, which was 2.2 eV too low. Three more were stopped unfinished.", "properties": {"electron barrier": {"bar": "missed, with an error in a change of substrate of 0.63 eV, against a bar of 0.40 and 1.31 for predicting no change", "least_change_taken_as_resolved": "0.65 eV"}, "hole barrier": {"bar": "missed, with an error in a change of substrate of 0.80 eV, against a bar of 0.40 and 1.71 for predicting no change", "least_change_taken_as_resolved": "0.8 eV"}}, "failed": {"a barrier's change between two metals on one substrate": "an error of 0.44 eV, against a bar of 0.40 and 0.38 for predicting no change", "work of separation": "an error in a change of 1.04 J/m², against a bar of 0.45 and 0.54 for predicting no change"}}, "known_limit": "Against measurements of liquid metals on crystals with a gap, this method's works of separation did worse than predicting no change. They are those of ideal, clean faces, and can be many times the measured ones, above all on diamond, SiC and nitrides. Our DFT code often warns that a k-mesh, which is shifted off Γ, lacks the crystal's symmetry. For 107 bulk crystals with that warning, the HSE06 gaps were within 0.1 eV of VASP's. Its effect on the slabs is untested.", "warnings": ["Nothing tests how far the two crystals would react in time, or whether this interface could be grown. Other faces, endings or oxygen contents can give very different values."], "substrate": {"formula": "Sr2Ta2O7", "space_group": "Cmcm", "lattice_lengths_A": [3.955, 27.185, 5.689], "face": "(010)", "cells_in_the_ending": 1, "outer_planes_before_relaxing": "SrO₂, TaO at 1.6 Å", "on_the_relaxed_bare_face": "each element's outermost atom lies at a depth of 0.0 Å for O, 0.5 Å for Sr and 1.2 Å for Ta", "hse06_gap_eV": 4.36, "r2scan_rvv10_gap_without_spin_orbit_coupling_eV": 3.43, "spin_orbit_coupling_included": true, "bare_ionisation_energy_eV": 7.57, "bare_electron_affinity_eV": 3.21}, "film": {"formula": "RhTe", "space_group": "P6_3/mmc", "lattice_lengths_A": [4.006, 4.006, 5.693], "face": "(10-10)", "cells_in_the_ending": 1, "outer_planes_before_relaxing": "Te, Rh₂ at 1.2 Å, Te at 2.3 Å", "on_the_relaxed_bare_face": "each element's outermost atom lies at a depth of 0.0 Å for Te and 1.2 Å for Rh", "note": "The lattice lengths are the unstrained crystal's, and the bare levels the strained film's.", "bare_work_function_eV": 4.81}, "fit": "1 cell of RhTe(10-10) on 1 of Sr₂Ta₂O₇(010), with [1-210] along [100], in 22.5 Å² and 60 atoms; the film is strained by −0.1% and −1.3% in the plane and +1.0% along its normal", "values": {"electron_barrier_eV": 1.77, "hole_barrier_eV": 2.58, "work_of_separation_J_per_m2": 0.39, "shortest_distance_across_A": 3.48, "interface_dipole_eV": -0.18}, "standard_errors": {}, "definitions": {"electron_barrier_eV": "The substrate's conduction edge less the Fermi level.", "hole_barrier_eV": "The Fermi level less the substrate's valence edge.", "work_of_separation_J_per_m2": "The energy to part the interface into two relaxed slabs, with the film still strained.", "shortest_distance_across_A": "The shortest distance between an atom of the substrate and one of the film.", "interface_dipole_eV": "How far joining raises the film's levels against the substrate's, from where a common vacuum level puts them."}, "search": ["the learned potential PET-MAD, with D3's dispersion, relaxed 32 placings, and has a work of separation of 0.38 J/m² for this one", "Sr₂Ta₂O₇ ends, before relaxing and in one cell of its face, in SrO₂, TaO at 1.6 Å", "RhTe ends, before relaxing and in one cell of its face, in Te, Rh₂ at 1.2 Å, Te at 2.3 Å"], "other_endings": [], "bonding": "shortest distance across 3.48 Å (Te–O, the film's atom first); contacts within 1.17 times their covalent radii and 0.7 Å of both atoms' shortest: Te–Sr 4.4 per nm² at 3.87 Å", "structure": {"cell_A": [[3.955, 0.0, 0.0], [0.0, 5.689, 0.0], [0.0, 0.0, 53.76]], "symbols": "Sr O O Ta O O O Ta Sr O O O O Sr Ta O O O Ta O O Sr Sr O O Ta O O O Ta Sr O O O O Sr Ta O O O Ta O O Sr Te Rh Rh Te Te Rh Rh Te Te Rh Rh Te Te Rh Rh Te", "substrate_atoms": 44, "positions_from_the_learned_potential_A": [[0.0, 4.26, 7.44], [1.98, 2.86, 6.93], [1.98, 5.66, 6.94], [1.98, 1.42, 8.05], [0.0, 1.42, 8.41], [1.97, 2.82, 9.77], [1.98, 0.03, 9.78], [1.98, 4.27, 11.0], [0.01, 1.42, 11.02], [0.0, 4.27, 11.21], [1.98, 2.84, 12.49], [1.98, 0.0, 12.49], [3.95, 1.42, 13.78], [3.95, 4.27, 13.95], [1.98, 1.42, 13.99], [1.98, 2.89, 15.2], [1.98, 5.64, 15.2], [3.95, 4.27, 16.56], [1.98, 4.27, 16.84], [1.98, 2.91, 18.12], [1.98, 5.63, 18.12], [3.95, 1.42, 18.28], [1.98, 4.27, 20.3], [0.0, 2.78, 20.46], [0.0, 0.06, 20.46], [0.0, 1.42, 21.74], [1.98, 1.42, 22.02], [3.95, 2.8, 23.38], [3.95, 0.05, 23.38], [0.0, 4.27, 24.59], [1.98, 1.42, 24.63], [1.98, 4.27, 24.8], [0.0, 2.84, 26.09], [0.0, 0.0, 26.09], [1.98, 1.43, 27.37], [1.98, 4.27, 27.56], [0.0, 1.43, 27.6], [0.0, 2.88, 28.81], [0.0, 5.62, 28.76], [1.98, 4.26, 30.18], [0.01, 4.3, 30.49], [0.0, 2.93, 31.71], [0.0, 0.07, 31.61], [1.98, 1.51, 31.75], [0.01, 1.58, 46.83], [1.99, 2.95, 45.57], [1.99, 0.21, 45.57], [0.01, 4.43, 44.58], [1.99, 1.58, 43.34], [0.01, 3.01, 42.22], [0.02, 0.16, 42.22], [1.99, 4.43, 41.02], [0.02, 1.58, 39.88], [1.99, 3.0, 38.7], [1.99, 0.16, 38.69], [0.01, 4.43, 37.57], [1.99, 1.59, 36.34], [0.01, 3.05, 35.33], [0.02, 0.12, 35.32], [1.99, 4.43, 34.1]], "relaxed_positions_A": [[0.0, 4.26, 7.44], [1.98, 2.86, 6.93], [1.98, 5.66, 6.94], [1.98, 1.42, 8.05], [0.0, 1.42, 8.41], [1.97, 2.82, 9.77], [1.98, 0.03, 9.78], [1.98, 4.27, 11.0], [0.01, 1.42, 11.02], [0.0, 4.27, 11.21], [1.98, 2.84, 12.49], [1.98, 0.0, 12.49], [3.95, 1.42, 13.78], [3.95, 4.27, 13.95], [1.98, 1.42, 13.99], [1.98, 2.89, 15.2], [1.98, 5.64, 15.2], [3.95, 4.27, 16.56], [1.98, 4.27, 16.84], [1.98, 2.91, 18.12], [1.98, 5.63, 18.12], [3.95, 1.42, 18.28], [1.98, 4.27, 20.3], [0.0, 2.78, 20.46], [0.0, 0.06, 20.46], [0.0, 1.42, 21.74], [1.98, 1.42, 22.02], [3.95, 2.8, 23.38], [3.95, 0.05, 23.38], [0.0, 4.27, 24.59], [1.98, 1.42, 24.63], [1.98, 4.27, 24.8], [0.0, 2.84, 26.09], [0.0, 0.0, 26.09], [1.98, 1.43, 27.38], [1.98, 4.27, 27.55], [0.0, 1.43, 27.58], [0.0, 2.86, 28.83], [0.0, 5.62, 28.77], [1.98, 4.26, 30.17], [0.0, 4.31, 30.49], [0.0, 2.93, 31.7], [0.0, 0.08, 31.6], [1.98, 1.52, 31.44], [0.01, 1.58, 46.81], [1.99, 2.96, 45.55], [1.99, 0.21, 45.55], [0.01, 4.43, 44.57], [1.99, 1.58, 43.32], [0.01, 3.01, 42.21], [0.01, 0.16, 42.21], [1.99, 4.43, 41.0], [0.01, 1.58, 39.87], [1.99, 3.01, 38.69], [1.99, 0.16, 38.69], [0.01, 4.43, 37.56], [1.99, 1.59, 36.33], [0.01, 3.03, 35.34], [0.01, 0.15, 35.34], [1.99, 4.44, 34.14]], "largest_force_eV_per_A": 0.044}, "run_times": ["structure search with the learned potential PET-MAD and D3 (60 atoms): 174 s on 16 vCPUs (AMD EPYC).", "r²SCAN+rVV10 potentials and edges of a bulk crystal in our DFT code (22 atoms): 7 s on 16 vCPUs (AMD EPYC).", "HSE06 band edges of a bulk crystal in our DFT code (22 atoms): 16 s on 60 vCPUs (Intel Xeon).", "r²SCAN+rVV10 relaxation of a slab in our DFT code, 3 runs (16 to 60 atoms): 41 to 406 s each on 16 vCPUs (Intel Xeon).", "r²SCAN+rVV10 single point of a slab in our DFT code, 3 runs (16 to 60 atoms): 46 to 274 s each on 16 vCPUs (Intel Xeon)."]}